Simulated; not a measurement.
{"series": "Paramagnetic Pt on a site of a group-IV crystal, at the charge 0, with S = 1", "what_changes": "the host or the site, and with them perhaps the atom that holds the spin", "about": "These values are gathered from the members' own records, and the series may have further members that aren't given here. A pair of members is compared in the methods that have both. The methods disagree on it if two put it in opposite orders, each by more than any stated margin, and it's otherwise too close to tell if one is within that margin. Signs are counted likewise. A percentage is null where the mean size is within the margin. Agreement between methods doesn't show that they're right.", "quantities": [{"quantity": "the isotropic hyperfine coupling of ¹⁹⁵Pt, in MHz", "methods_and_checks": ["These are calculated by DFT in VASP, in HSE06, a dielectric-dependent PBE0, r²SCAN and PBEsol, all at HSE06's static structure, with no spin–orbit coupling. Even in the hybrids, a small isotropic part can be off by tens of per cent or more for that reason, as each record's tests on radicals show. Each cell has one k-point. For the same spin density a coupling goes as 1/S. Against measured couplings, HSE06's median error in size was 7% for nuclei other than transition-metal guests' own, which passed our check, and 39% for those, which missed it: d³ and d⁵ ions were too small, and the d⁷ and d⁸ ions of Co, Ni and Cu too large."], "members": [{"member": "Pt_Si(0) in 3C-SiC", "note": "another state is close; its own record has a further note; the PAW file's error in its metal's a is large", "HSE06": -537.0, "DD-PBE0": -450.0, "r²SCAN": -468.0, "PBEsol": -212.0}, {"member": "Pt_Si(0) in 4H-SiC", "note": "on the hexagonal site of Si; another state is close; the PAW file's error in its metal's a is large"}]}, {"quantity": "the net spin in the space that is nearer to the guest than to any other atom, in electrons", "methods_and_checks": ["These are calculated by DFT in VASP, in HSE06, a dielectric-dependent PBE0, r²SCAN and PBEsol, all at HSE06's static structure, with no spin–orbit coupling. Even in the hybrids, a small isotropic part can be off by tens of per cent or more for that reason, as each record's tests on radicals show. Each cell has one k-point. For the same spin density a coupling goes as 1/S. Against measured couplings, HSE06's median error in size was 7% for nuclei other than transition-metal guests' own, which passed our check, and 39% for those, which missed it: d³ and d⁵ ions were too small, and the d⁷ and d⁸ ions of Co, Ni and Cu too large."], "members": [{"member": "Pt_Si(0) in 3C-SiC", "note": "another state is close; its own record has a further note; the PAW file's error in its metal's a is large", "HSE06": 0.598, "DD-PBE0": 0.565, "r²SCAN": 0.548, "PBEsol": 0.421}, {"member": "Pt_Si(0) in 4H-SiC", "note": "on the hexagonal site of Si; another state is close; the PAW file's error in its metal's a is large", "HSE06": 0.661, "DD-PBE0": 0.641, "r²SCAN": 0.64, "PBEsol": 0.584}], "agreement": {"margin": 0.02, "all methods": {"on_each_member's_sign": {"agree": 2, "disagree": 0}, "on_each_pair's_order": {"agree": 1, "disagree": 0}}, "DD-PBE0 against HSE06": {"on_each_member's_sign": {"agree": 2, "disagree": 0}, "on_each_pair's_order": {"agree": 1, "disagree": 0}, "mean_difference": -0.0265, "mean_absolute_difference_as_percent_of_the_mean_size": 4.2, "mean_absolute_difference_in_changes_between_members_as_percent_of_their_mean_size": 20.6}, "r²SCAN against HSE06": {"on_each_member's_sign": {"agree": 2, "disagree": 0}, "on_each_pair's_order": {"agree": 1, "disagree": 0}, "mean_difference": -0.0355, "mean_absolute_difference_as_percent_of_the_mean_size": 5.6, "mean_absolute_difference_in_changes_between_members_as_percent_of_their_mean_size": 46.0}, "PBEsol against HSE06": {"on_each_member's_sign": {"agree": 2, "disagree": 0}, "on_each_pair's_order": {"agree": 1, "disagree": 0}, "mean_difference": -0.127, "mean_absolute_difference_as_percent_of_the_mean_size": 20.2, "mean_absolute_difference_in_changes_between_members_as_percent_of_their_mean_size": 158.7}}}]}